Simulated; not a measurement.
{"property": "how strain changes a point defect's energies", "host": "silicon", "formula": "Si", "defect": "Se on a site of Si", "symbol": "Se_Si", "method": "Plane-wave PAW DFT, in a supercell of 256 sites with one k-point away from Γ, Gaussian smearing of 0.01 eV and no symmetry, at 0 K and without vibrations, dispersion or spin–orbit coupling. Each charge starts from its own lowest site, structure and spin, which a search of many sites, rebonded shapes and random moves had found in r²SCAN and HSE06, without strain and with an older build. HSE06 relaxed the atoms to 0.005 eV/Å without strain, and to 0.01 at each strain of the series. DD-r²SCAN and r²SCAN each moved the atoms again, without strain. Each method has its own lattice and elastic constants, and its cutoff's middle is 390 eV in HSE06, 450 eV in DD-r²SCAN and 450 eV in r²SCAN. DD-r²SCAN is a dielectric-dependent global hybrid on r²SCAN, whose 8.5% of exact exchange is the inverse of r²SCAN's optical permittivity. G₀W₀ gives only the slope of the host's gap, on r²SCAN's orbitals and lattice and among 6×6×6 k-points, and warned that its gap or screening isn't converged. Each relaxed cell was searched for lower electronic states, with an open shell's net spin held. A strained one starts from the unstrained structure and magnetic order, so another form may come lower under strain. Dipoles come from the stress less the perfect supercell's, averaged over the defect's own symmetry. Charged formation energies have Kumagai and Oba's correction, with r²SCAN's static permittivity and its slope in the strain. Their dipoles take the band edge's own slope, in place of the program's estimated offset.", "known_error": "Against measurements, and as a share of their mean size, HSE06 missed the volumes of 12 dopants in Si, Ge, GaAs and diamond by 20% on average, the pressure shifts of 16 levels in Si, Ge, GaAs and InP by 19%, and the traceless dipoles of 6 defects in Si and diamond by 26%, with every clear sign right. Most of those levels' shifts are largely the band's own. No other host was checked, and so no oxide or nitride.", "definitions": "Strain and stress are positive in tension. The conventional cell's a lies along x and its b in the plane of x and y, and tensors are listed as xx, yy, zz, yz, xz and xy. The elastic dipole is minus the formation energy's slope in the strain, with the atoms' chemical potentials fixed. The relaxation volume is that energy's slope in the pressure, where 1 Å³ is 6.24 meV/GPa. It's the crystal's change of volume at a fixed number of sites. An atom's listed neighbours are only its nearest, and may leave out bonds that are over about a tenth longer. A charged defect's values depend on where its electrons go, and have the Fermi level tied to the valence band's top unless they name the conduction band. Where a strain splits either edge, dipoles and slopes take its mean, while the series takes the highest valence state and the lowest conduction one. Under biaxial strain the crystal is a film on the named plane with a free face, and under uniaxial stress a bar along the named direction with free sides, both by linear elasticity.", "notes": [], "host_crystal": {"space_group": "Fd-3m", "a_b_c_Å": {"HSE06": [5.439, 5.439, 5.439], "DD-r²SCAN": [5.438, 5.438, 5.438], "r²SCAN": [5.444, 5.444, 5.444]}, "volume_per_atom_Å3": {"HSE06": 20.11, "DD-r²SCAN": 20.1, "r²SCAN": 20.17}, "bulk_modulus_GPa": {"HSE06": 98, "DD-r²SCAN": 99, "r²SCAN": 97}, "elastic_constants_in_HSE06_GPa": {"C11": 169, "C12": 63, "C44": 81}, "band_gap_eV": {"HSE06": 1.14, "DD-r²SCAN": 1.13, "r²SCAN": 0.77}, "gap_under_pressure_meV_per_GPa": {"HSE06": -17.8, "DD-r²SCAN": -17.0, "r²SCAN": -17.7, "G₀W₀": -15.4}, "dipole_to_add_per_unit_charge_for_the_conduction_band_in_HSE06_eV": [-1.7, -1.7, -1.7, 0.0, 0.0, 0.0]}, "states": [{"charge": 2, "net_spin_μB": 0, "structure_in_HSE06": {"point_group_within_0.04_Å": "-43m", "in_words": "One Se has 4 Si at 2.50 Å, and lies on a site of Si, which in the perfect crystal has 4 neighbours at a mean 2.35 Å.", "nearest_atoms_Å": ["Se 0.00 0.00 0.00", "Si 1.45 1.45 1.45", "Si 1.45 -1.45 -1.45", "Si -1.45 1.45 -1.45", "Si -1.45 -1.45 1.45"]}, "Bader_charges_and_volumes_in_HSE06": "Se -1.06 e and 28.9 Å³", "elastic_dipole_eV": {"HSE06": [3.4, 3.4, 3.4, 0.0, 0.0, 0.0], "DD-r²SCAN": [3.5, 3.5, 3.5, 0.0, 0.0, 0.0], "r²SCAN": [3.6, 3.6, 3.6, 0.0, 0.0, 0.0]}, "relaxation_volume_Å3": {"HSE06": 5.5, "DD-r²SCAN": 5.6, "r²SCAN": 6.0}, "relaxation_volume_with_the_Fermi_level_at_the_conduction_band_Å3": {"HSE06": -0.2, "DD-r²SCAN": 0.2, "r²SCAN": 0.3}, "slopes_of_the_formation_energy": {"meV_per_%_of_biaxial_strain": {"(0 0 1)": {"HSE06": -43, "DD-r²SCAN": -44, "r²SCAN": -46}}, "meV_per_%_of_strain_under_uniaxial_stress": {"[1 1 0]": {"HSE06": -20, "DD-r²SCAN": -21, "r²SCAN": -21}}}}, {"charge": 1, "net_spin_μB": 1, "structure_in_HSE06": {"point_group_within_0.04_Å": "-43m", "in_words": "One Se has 4 Si at 2.53 Å, and lies on a site of Si, which in the perfect crystal has 4 neighbours at a mean 2.35 Å. The largest moments, in μB, are 0.10 on Si, 0.10 on Si, 0.10 on Si and 0.10 on Si.", "nearest_atoms_Å": ["Se 0.00 0.00 0.00", "Si 1.46 1.46 1.46", "Si 1.46 -1.46 -1.46", "Si -1.46 1.46 -1.46", "Si -1.46 -1.46 1.46"]}, "Bader_charges_and_volumes_in_HSE06": "Se -0.92 e and 28.4 Å³", "elastic_dipole_eV": {"HSE06": [3.2, 3.2, 3.2, 0.0, 0.0, 0.0], "DD-r²SCAN": [3.3, 3.3, 3.3, 0.0, 0.0, 0.0], "r²SCAN": [3.3, 3.3, 3.3, 0.0, 0.0, 0.0]}, "relaxation_volume_Å3": {"HSE06": 5.2, "DD-r²SCAN": 5.4, "r²SCAN": 5.5}, "relaxation_volume_with_the_Fermi_level_at_the_conduction_band_Å3": {"HSE06": 2.3, "DD-r²SCAN": 2.7, "r²SCAN": 2.7}, "slopes_of_the_formation_energy": {"meV_per_%_of_biaxial_strain": {"(0 0 1)": {"HSE06": -40, "DD-r²SCAN": -42, "r²SCAN": -42}}, "meV_per_%_of_strain_under_uniaxial_stress": {"[1 1 0]": {"HSE06": -19, "DD-r²SCAN": -20, "r²SCAN": -20}}}}, {"charge": 0, "net_spin_μB": 0, "structure_in_HSE06": {"point_group_within_0.04_Å": "-43m", "in_words": "One Se has 4 Si at 2.54 to 2.55 Å, and lies on a site of Si, which in the perfect crystal has 4 neighbours at a mean 2.35 Å.", "nearest_atoms_Å": ["Se 0.00 0.00 0.00", "Si 1.47 1.47 1.47", "Si 1.47 -1.47 -1.47", "Si -1.47 1.47 -1.47", "Si -1.47 -1.47 1.47"]}, "Bader_charges_and_volumes_in_HSE06": "Se -0.82 e and 28.1 Å³", "elastic_dipole_eV": {"HSE06": [2.4, 2.4, 2.4, 0.0, 0.0, 0.0], "DD-r²SCAN": [2.6, 2.6, 2.6, 0.0, 0.0, 0.0], "r²SCAN": [2.5, 2.5, 2.5, 0.0, 0.0, 0.0]}, "relaxation_volume_Å3": {"HSE06": 4.0, "DD-r²SCAN": 4.2, "r²SCAN": 4.2}, "slopes_of_the_formation_energy": {"meV_per_%_of_biaxial_strain": {"(0 0 1)": {"HSE06": -31, "DD-r²SCAN": -33, "r²SCAN": -32}}, "meV_per_%_of_strain_under_uniaxial_stress": {"[1 1 0]": {"HSE06": -14, "DD-r²SCAN": -15, "r²SCAN": -15}}}}], "levels": [{"transition": "(+2/+1)", "above_the_valence_band_eV": {"HSE06": 0.52, "DD-r²SCAN": 0.43, "r²SCAN": 0.19}, "growth_of_its_distance_from_the_valence_band_meV_per_GPa": {"HSE06": -2, "DD-r²SCAN": -1, "r²SCAN": -3}, "growth_of_its_distance_from_the_conduction_band_meV_per_GPa": {"HSE06": -15, "DD-r²SCAN": -16, "r²SCAN": -15}}, {"transition": "(+1/0)", "above_the_valence_band_eV": {"HSE06": 0.89, "DD-r²SCAN": 0.82, "r²SCAN": 0.57}, "growth_of_its_distance_from_the_valence_band_meV_per_GPa": {"HSE06": -7, "DD-r²SCAN": -8, "r²SCAN": -9}, "growth_of_its_distance_from_the_conduction_band_meV_per_GPa": {"HSE06": -10, "DD-r²SCAN": -9, "r²SCAN": -9}}], "agreement_of_the_methods": "Each of the defect's volumes and slopes has 3 methods. Of the 13 that aren't close to zero, they agree on every sign, and their range is a median 7% of the largest size. They agree on the order of the charges' volumes.", "series_in_HSE06": {"hydrostatic_pressure": {"volume_change_%": [-1.5, 0.0, 1.5], "pressure_GPa": [1.52, 0.0, -1.42], "band_gap_eV": [1.109, 1.136, 1.162], "charge_+2": {"change_in_formation_energy_meV": [52, 0, -52], "the_same_at_the_conduction_band_meV": [-2, 0, 0], "mean_distance_from_Se_to_its_4_nearest_Si_Å": [2.488, 2.505, 2.521]}, "charge_+1": {"change_in_formation_energy_meV": [48, 0, -49], "the_same_at_the_conduction_band_meV": [20, 0, -23], "mean_distance_from_Se_to_its_4_nearest_Si_Å": [2.511, 2.527, 2.543]}, "charge_0": {"change_in_formation_energy_meV": [35, 0, -38], "mean_distance_from_Se_to_its_4_nearest_Si_Å": [2.53, 2.545, 2.561]}, "(+2/+1)_above_the_valence_band_eV": [0.514, 0.519, 0.522], "(+1/0)_above_the_valence_band_eV": [0.873, 0.885, 0.896]}, "biaxial_strain_on_(0 0 1)": {"strain_%": [-2.0, -1.0, 0.0, 1.0, 2.0], "stress_GPa": [-3.92, -1.9, 0.0, 1.8, 3.49], "volume_change_per_unit_strain": 1.26, "band_gap_eV": [0.89, 1.015, 1.136, 0.965, 0.799], "rise_of_the_valence_top_beyond_its_mean_slope_meV": [97, 46, 0, 86, 169], "what_spin–orbit_coupling_would_add_to_that_rise_meV": [0, 0, 0, -14, -16], "charge_+2": {"change_in_formation_energy_meV": [267, 132, 0, 125, 240], "the_same_at_the_conduction_band_meV": [-225, -110, 0, -217, -434], "mean_distance_from_Se_to_its_4_nearest_Si_Å": [2.479, 2.492, 2.505, 2.518, 2.532]}, "charge_+1": {"change_in_formation_energy_meV": [146, 78, 0, 38, 59], "the_same_at_the_conduction_band_meV": [-100, -43, 0, -133, -278], "mean_distance_from_Se_to_its_4_nearest_Si_Å": [2.5, 2.514, 2.527, 2.54, 2.553]}, "charge_0": {"change_in_formation_energy_meV": [4, 16, 0, -46, -120], "mean_distance_from_Se_to_its_4_nearest_Si_Å": [2.516, 2.531, 2.545, 2.558, 2.568]}, "(+2/+1)_above_the_valence_band_eV": [0.398, 0.466, 0.519, 0.432, 0.338], "(+1/0)_above_the_valence_band_eV": [0.743, 0.823, 0.885, 0.802, 0.706]}, "uniaxial_stress_along_[1 1 0]": {"strain_%": [-1.0, 0.0, 1.0], "stress_GPa": [-1.76, 0.0, 1.7], "volume_change_per_unit_strain": 0.59, "band_gap_eV": [1.027, 1.136, 1.048], "rise_of_the_valence_top_beyond_its_mean_slope_meV": [74, 0, 40], "what_spin–orbit_coupling_would_add_to_that_rise_meV": [-13, 0, -5], "charge_+2": {"change_in_formation_energy_meV": [166, 0, 57], "the_same_at_the_conduction_band_meV": [-52, 0, -119], "mean_distance_from_Se_to_its_4_nearest_Si_Å": [2.499, 2.505, 2.511]}, "charge_+1": {"change_in_formation_energy_meV": [86, 0, 12], "the_same_at_the_conduction_band_meV": [-23, 0, -76], "mean_distance_from_Se_to_its_4_nearest_Si_Å": [2.521, 2.527, 2.533]}, "charge_0": {"change_in_formation_energy_meV": [3, 0, -29], "mean_distance_from_Se_to_its_4_nearest_Si_Å": [2.539, 2.545, 2.551]}, "(+2/+1)_above_the_valence_band_eV": [0.439, 0.519, 0.474], "(+1/0)_above_the_valence_band_eV": [0.802, 0.885, 0.844]}}, "run_times": ["HSE06 relaxation and search for lower states of the perfect supercell, in the DFT code (256 atoms): 30 s on one H200.", "HSE06 relaxation and search for lower states, in the DFT code, 3 runs (256 atoms): 39 to 51 s each on one H200.", "HSE06 relaxations and searches for lower states under strain of the perfect supercell, in the DFT code, 2 runs (256 atoms): 59 to 105 s each on one H100.", "HSE06 relaxations and searches for lower states under strain of the perfect supercell, in the DFT code (256 atoms): 61 s on one H200.", "HSE06 relaxations and searches for lower states under strain, in the DFT code, 3 runs (256 atoms): 258 to 281 s each on one H200.", "DD-r²SCAN relaxation and search for lower states of the perfect supercell, in the DFT code (256 atoms): 47 s on one H200.", "DD-r²SCAN relaxation and search for lower states, in the DFT code, 3 runs (256 atoms): 56 to 71 s each on one H200.", "r²SCAN relaxation and search for lower states of the perfect supercell, in the DFT code (256 atoms): 158 s on 16 vCPUs (AMD EPYC).", "r²SCAN relaxation and search for lower states, in the DFT code, 3 runs (256 atoms): 136 to 619 s each on 16 vCPUs (AMD EPYC, Intel Xeon)."]}